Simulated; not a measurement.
{"series": "Pd clusters on bare tetragonal W₂N(001), of the β-Mo₂N type", "what_changes": "the number of atoms", "about": "These values are gathered from the members' own records, and the series may have further members that aren't given here. A pair of members is compared in the methods that have both. The methods disagree on it if two put it in opposite orders, each by more than any stated margin, and it's otherwise too close to tell if one is within that margin. Signs are counted likewise. A percentage is null where the mean size is within the margin. Agreement between methods doesn't show that they're right.", "quantities": [{"quantity": "binding of the last atom, against a lone adatom, in eV", "methods_and_checks": ["Slab DFT in our DFT code, on the lowest flat and heaped clusters that a search with learned potentials and DFT found. Each semilocal method relaxed those, and any hybrid's or VASP's values are single points. A positive binding is a gain. One that breaks or much stretches a bond of the slab counts as reacted, and is used only where no other was found, or where most clusters react. A cluster is heaped if an atom sits on top of others, or stands over 1.2 Å above one and clearly further from the slab, so an upright one counts. Any other is called flat, and can be tilted, puckered or even three-dimensional. Either may be a saddle. This method missed our own marks against measurements. In r²SCAN+rVV10, dimers' binding on metals had a median error of 47% (0.09 eV; always guessing the measured median gives 34%), too strong in 6 of 14, with the right sign in 10 of 11 changes over 0.1 eV. Lone atoms' binding, nearly all on metals, had a median error of 26% (0.53 eV; always guessing the measured median gives 15%), too strong in 21 of 26, with the right sign in 48 of 62 changes over 0.1 eV. Whether the flat cluster of six is the lower gave the observed wetting in 50 of 59 pairs, and wrongly said 'wets' in 9 and 'does not wet' in 0, while guessing that metals alone are wetted gets 50. No nitride, silica or passivated face was among these. The search can miss a form's lowest cluster, and the slab, its mesh or a sheet's cell can be too small. A search of twice the effort from another seed, on 25 random pairs whose surface mostly stays intact, ended over 0.1 eV lower for 8 of 129 structures and as much higher for 1 (by at most 1.2 eV, or 11% of that one's binding against free atoms). It found 6 forms that the first hadn't, and missed 3. With a denser mesh (and a metal one layer thicker) or a wider sheet, the binding per atom of 12 clusters of four against free atoms moved by at most 0.09 eV (2%). Heaped less flat moved by at most 0.11 eV (10% of its mean size), but for one case whose new search missed the lowest heap, by 2.0 eV."], "members": [{"member": "2 atoms", "note": "A reacted structure lies 1.2 eV lower in PBEsol. Its own record lists doubts.", "PBEsol": -1.36, "r²SCAN+rVV10": -1.18, "RPBE": -1.27}, {"member": "3 atoms", "note": "A reacted structure lies 0.5 eV lower in PBEsol. Its own record lists doubts.", "PBEsol": 0.53, "r²SCAN+rVV10": 0.41, "RPBE": 0.3}, {"member": "4 atoms", "note": "Its own record lists doubts.", "PBEsol": 0.31}, {"member": "5 atoms", "note": "Its own record lists doubts.", "PBEsol": 0.41}, {"member": "6 atoms", "note": "Its flat form's atoms differ in height by 0.8 Å, so that form isn't a level layer. Its own record lists doubts.", "PBEsol": -0.91, "r²SCAN+rVV10": -0.89, "RPBE": -1.04}], "agreement": {"margin": 0.05, "all methods": {"on_each_member's_sign": {"agree": 3, "disagree": 0}, "on_each_pair's_order": {"agree": 3, "disagree": 0}}, "r²SCAN+rVV10 against PBEsol": {"on_each_member's_sign": {"agree": 3, "disagree": 0}, "on_each_pair's_order": {"agree": 3, "disagree": 0}, "mean_difference": 0.0267, "mean_absolute_difference_as_percent_of_the_mean_size": 11.4, "mean_absolute_difference_in_changes_between_members_as_percent_of_their_mean_size": 15.9}, "RPBE against PBEsol": {"on_each_member's_sign": {"agree": 3, "disagree": 0}, "on_each_pair's_order": {"agree": 3, "disagree": 0}, "mean_difference": -0.09, "mean_absolute_difference_as_percent_of_the_mean_size": 16.1, "mean_absolute_difference_in_changes_between_members_as_percent_of_their_mean_size": 16.9}}}, {"quantity": "energy per atom over the bulk metal, in eV", "methods_and_checks": ["Slab DFT in our DFT code, on the lowest flat and heaped clusters that a search with learned potentials and DFT found. Each semilocal method relaxed those, and any hybrid's or VASP's values are single points. A positive binding is a gain. One that breaks or much stretches a bond of the slab counts as reacted, and is used only where no other was found, or where most clusters react. A cluster is heaped if an atom sits on top of others, or stands over 1.2 Å above one and clearly further from the slab, so an upright one counts. Any other is called flat, and can be tilted, puckered or even three-dimensional. Either may be a saddle. This method missed our own marks against measurements. In r²SCAN+rVV10, dimers' binding on metals had a median error of 47% (0.09 eV; always guessing the measured median gives 34%), too strong in 6 of 14, with the right sign in 10 of 11 changes over 0.1 eV. Lone atoms' binding, nearly all on metals, had a median error of 26% (0.53 eV; always guessing the measured median gives 15%), too strong in 21 of 26, with the right sign in 48 of 62 changes over 0.1 eV. Whether the flat cluster of six is the lower gave the observed wetting in 50 of 59 pairs, and wrongly said 'wets' in 9 and 'does not wet' in 0, while guessing that metals alone are wetted gets 50. No nitride, silica or passivated face was among these. The search can miss a form's lowest cluster, and the slab, its mesh or a sheet's cell can be too small. A search of twice the effort from another seed, on 25 random pairs whose surface mostly stays intact, ended over 0.1 eV lower for 8 of 129 structures and as much higher for 1 (by at most 1.2 eV, or 11% of that one's binding against free atoms). It found 6 forms that the first hadn't, and missed 3. With a denser mesh (and a metal one layer thicker) or a wider sheet, the binding per atom of 12 clusters of four against free atoms moved by at most 0.09 eV (2%). Heaped less flat moved by at most 0.11 eV (10% of its mean size), but for one case whose new search missed the lowest heap, by 2.0 eV."], "members": [{"member": "2 atoms", "note": "A reacted structure lies 1.2 eV lower in PBEsol. Its own record lists doubts.", "PBEsol": 0.28, "r²SCAN+rVV10": 0.22, "RPBE": 0.02}, {"member": "3 atoms", "note": "A reacted structure lies 0.5 eV lower in PBEsol. Its own record lists doubts.", "PBEsol": -0.12, "r²SCAN+rVV10": -0.11, "RPBE": -0.29}, {"member": "4 atoms", "note": "Its own record lists doubts.", "PBEsol": -0.27}, {"member": "5 atoms", "note": "Its own record lists doubts.", "PBEsol": -0.38, "r²SCAN+rVV10": -0.38, "RPBE": -0.52}, {"member": "6 atoms", "note": "Its flat form's atoms differ in height by 0.8 Å, so that form isn't a level layer. Its own record lists doubts.", "PBEsol": -0.23, "r²SCAN+rVV10": -0.23, "RPBE": -0.36}], "agreement": {"margin": 0.04, "all methods": {"on_each_member's_sign": {"agree": 3, "disagree": 0, "too_close_to_tell": 1}, "on_each_pair's_order": {"agree": 6, "disagree": 0}}, "r²SCAN+rVV10 against PBEsol": {"on_each_member's_sign": {"agree": 4, "disagree": 0}, "on_each_pair's_order": {"agree": 6, "disagree": 0}, "mean_difference": -0.0125, "mean_absolute_difference_as_percent_of_the_mean_size": 6.9, "mean_absolute_difference_in_changes_between_members_as_percent_of_their_mean_size": 10.0}, "RPBE against PBEsol": {"on_each_member's_sign": {"agree": 3, "disagree": 0, "too_close_to_tell": 1}, "on_each_pair's_order": {"agree": 6, "disagree": 0}, "mean_difference": -0.175, "mean_absolute_difference_as_percent_of_the_mean_size": 69.3, "mean_absolute_difference_in_changes_between_members_as_percent_of_their_mean_size": 20.1}}}, {"quantity": "heaped less flat, for the whole cluster (positive if flat is lower), in eV", "methods_and_checks": ["Slab DFT in our DFT code, on the lowest flat and heaped clusters that a search with learned potentials and DFT found. Each semilocal method relaxed those, and any hybrid's or VASP's values are single points. A positive binding is a gain. One that breaks or much stretches a bond of the slab counts as reacted, and is used only where no other was found, or where most clusters react. A cluster is heaped if an atom sits on top of others, or stands over 1.2 Å above one and clearly further from the slab, so an upright one counts. Any other is called flat, and can be tilted, puckered or even three-dimensional. Either may be a saddle. This method missed our own marks against measurements. In r²SCAN+rVV10, dimers' binding on metals had a median error of 47% (0.09 eV; always guessing the measured median gives 34%), too strong in 6 of 14, with the right sign in 10 of 11 changes over 0.1 eV. Lone atoms' binding, nearly all on metals, had a median error of 26% (0.53 eV; always guessing the measured median gives 15%), too strong in 21 of 26, with the right sign in 48 of 62 changes over 0.1 eV. Whether the flat cluster of six is the lower gave the observed wetting in 50 of 59 pairs, and wrongly said 'wets' in 9 and 'does not wet' in 0, while guessing that metals alone are wetted gets 50. No nitride, silica or passivated face was among these. The search can miss a form's lowest cluster, and the slab, its mesh or a sheet's cell can be too small. A search of twice the effort from another seed, on 25 random pairs whose surface mostly stays intact, ended over 0.1 eV lower for 8 of 129 structures and as much higher for 1 (by at most 1.2 eV, or 11% of that one's binding against free atoms). It found 6 forms that the first hadn't, and missed 3. With a denser mesh (and a metal one layer thicker) or a wider sheet, the binding per atom of 12 clusters of four against free atoms moved by at most 0.09 eV (2%). Heaped less flat moved by at most 0.11 eV (10% of its mean size), but for one case whose new search missed the lowest heap, by 2.0 eV."], "members": [{"member": "4 atoms", "note": "Its own record lists doubts.", "PBEsol": 2.59}, {"member": "5 atoms", "note": "Its own record lists doubts.", "PBEsol": 2.56, "r²SCAN+rVV10": 2.69, "RPBE": 2.49}, {"member": "6 atoms", "note": "Its flat form's atoms differ in height by 0.8 Å, so that form isn't a level layer. Its own record lists doubts.", "PBEsol": 1.3, "r²SCAN+rVV10": 1.35, "RPBE": 1.19}], "agreement": {"margin": 0.05, "all methods": {"on_each_member's_sign": {"agree": 2, "disagree": 0}, "on_each_pair's_order": {"agree": 1, "disagree": 0}}, "r²SCAN+rVV10 against PBEsol": {"on_each_member's_sign": {"agree": 2, "disagree": 0}, "on_each_pair's_order": {"agree": 1, "disagree": 0}, "mean_difference": 0.09, "mean_absolute_difference_as_percent_of_the_mean_size": 4.7, "mean_absolute_difference_in_changes_between_members_as_percent_of_their_mean_size": 6.3}, "RPBE against PBEsol": {"on_each_member's_sign": {"agree": 2, "disagree": 0}, "on_each_pair's_order": {"agree": 1, "disagree": 0}, "mean_difference": -0.09, "mean_absolute_difference_as_percent_of_the_mean_size": 4.7, "mean_absolute_difference_in_changes_between_members_as_percent_of_their_mean_size": 3.2}}}]}